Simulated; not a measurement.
{"series": "Thermal ALD from Ru(acac)2(CO)2 and CH3OH", "what_changes": "the film or its face", "about": "These values are gathered from the members' own records, and the series may have further members that aren't given here. A pair of members is compared in the methods that have both. The methods disagree on it if two put it in opposite orders, each by more than any stated margin, and it's otherwise too close to tell if one is within that margin. Signs are counted likewise. A percentage is null where the mean size is within the margin. Agreement between methods doesn't show that they're right.", "quantities": [{"quantity": "the lowest temperature at which one dose of the precursor by itself leaves a C atom a nm² in broken ligands, in K", "methods_and_checks": ["Our own mean-field simulations of thermal ALD on one face of the film, every 25 °C from 50 to 650 °C, with rate constants from plane-wave DFT: rev-vdW-DF2's structures and vibrations, and each functional's single points. Doses are 10 Pa of the precursor for 2 s and 100 Pa of each co-reactant for 10 s. optB88-vdW is close kin to rev-vdW-DF2, and RPBE has no dispersion, which can give a molecule a false barrier to landing. The model has only the film's own surface and buries free carbon only where a quantity says so, so it can miss the decomposition that ends a real window. It assumes that by-products never return, so that an uphill cycle can run, that a dose of Si or B limits itself, and that just one layer of a compound film can react in a cycle, and mixes freely. It also assumes that H and a co-reactant's own species don't crowd the precursor's, though in DFT's layers they do. Many windows rest on that, so a note gives rev-vdW-DF2's value with shared crowding where it differs. Each cycle has its own list of steps, whose choice can change a carbon-bearing precursor's growth hundreds of times, and decide whether there is any. A full layer can jam, since a step's products need their whole size in it, which can give a false lack of growth. Growth can be very sensitive to those sizes: making one residue 7% smaller cut one cycle's a hundredfold, and giving fragments that differ only in H their own sizes, in place of one, moved some onsets by over 200 K, in several functionals alike. Growth counts as the film's where it's near its composition, the precursor doesn't go on depositing with its residues, and no one foreign solid stays favoured, with over one atom a nm² of its foreign elements on the face, through all the doses (in unlimited growth, the precursor's) of the last cycle, or of most of the last ones where they swing. One usually is after some dose, so a real film may be impure. Growth doesn't count as self-limited where a longer dose of the precursor, or of a co-reactant with Al or Zn, was found to raise the deposit steeply, to several layers. All four functionals put every checked deposition from a halide, a carbonyl or RuO4 too far uphill, by about half of its enthalpy's mean size, so a lack of growth, or etching, may be false even where they agree. This model missed our pass mark against published processes (70% of each outcome right, and temperatures within 50 K, better than guessing their median and 75% in order). So did an earlier version, whose cases guided its changes. It ran at its own doses, on flat faces, and is fitted to no case, but wasn't built blind to any. Growth counted, self-limited or not, at any temperature that the paper tried, unless one foreign solid stayed favoured. The figures are rev-vdW-DF2's. Its new cases are too few for a pass. Of 6 processes that grew the metal, it grew it in 3, but all of those are just old cases with one more dose. In 6 that grew an oxide or a nitride, it grew no metal, but nothing else either. For 7 precursors, its temperatures of decomposition were a mean 219 K from the published ones (42% of the absolute temperature; +162 K with its sign), or 120 K (23%; +40 K) if their carbon can become graphite, against 85 K for guessing their median. Many of the published ones are only upper bounds, and one is disputed. On the old cases, which are no test of the changes, it grew the metal in 19 of the 24 that did (RPBE in 4, and rev-vdW-DF2 in 2 if every adsorbate crowds every other), and wrongly in 3 of the 11 that didn't. It was off by 78 K (16%; +58 K) in 18 lowest reported temperatures of growth, against 47 K for guessing, and by 267 K (50%; +255 K) in 8 of decomposition, or 126 K (24%; +37 K) with graphite, against 86 K. Temperatures outside 50 to 650 °C count as those ends, and without graphite 9 of the 15 precursors didn't decompose below 650 °C. Most of the processes that grew the metal burn the ligands of Ru, Rh or Ir, and none confirms the model's growth from a chloride, or of a silicide or an aluminide. The model also missed our pass mark on published processes for Co, Cu, Ni, Pt, W and four nitrides, with no silicide or aluminide among them. They were listed beforehand, but the model was then changed after runs on closely related cycles, and a few weren't calculated. In rev-vdW-DF2 it grew the metal in 13 of 15 that did (7 if every adsorbate crowds every other, and 4 in RPBE), though two of those were only a Cu precursor's own decomposition. The count stayed at 13 until more of nitrogen's steps were added, which made it 14, but that came after these results had been seen, so the gain is no test. It grew the metal in just 2 of 12 more that had been set aside as poorer tests. It grew a conducting nitride in 2 of 10 that did, and only from 450 °C. Of 28 that gave an oxide, another nitride or nothing, it wrongly grew the conductor in 11 (4 with that crowding), and nothing in 14. With O₂ or O₃ as the only co-reactant, all 12 processes of Co, Cu, Ni and W really gave oxides, but it gave the metal in 7. It was off by a mean 122 K (23% of the absolute temperature; +89 K with its sign) in 11 lowest reported temperatures of growth, most of all on the nitrides, against 79 K for guessing their median. In 11 temperatures of decomposition, many only bounds and none on Cu or Ni, it was off by 264 K (51%; +264 K), or 135 K (26%; +84 K) with graphite, against 66 K. Those figures count as 650 °C the 2 that didn't grow below that, and the 7 that didn't decompose (1 with graphite)."], "members": [{"member": "Ru(0001)", "note": "None up to 923 K in RPBE. Perhaps lower in rev-vdW-DF2, r²SCAN+rVV10 and optB88-vdW. The precursor's carbon has no sink in the model's main runs, so any that stays shuts the face, and limits the growth by assumption. A lack of deposition by the precursor alone, or a window's upper end, is therefore no sign that it's stable. In the other limit, if its carbon can also become graphite with no barrier, which may be too easy, the precursor alone first goes on depositing at 175 °C in rev-vdW-DF2. Only bare C atoms and chains become graphite, so any other fragments can jam the face, and delay that by over 100 K.", "rev-vdW-DF2": 323.0, "r²SCAN+rVV10": 323.0, "optB88-vdW": 323.0}, {"member": "Ru(10-11)", "note": "Perhaps lower in rev-vdW-DF2, r²SCAN+rVV10, optB88-vdW and RPBE. As the precursor lands, a ligand already lets go of much of its hold on the metal, so its binding includes that, and its first barriers aren't those of the whole molecule. Whether a search finds such a form is partly chance, and can make similar precursors' binding differ by over 2 eV. The precursor's carbon has no sink in the model's main runs, so any that stays shuts the face, and limits the growth by assumption. A lack of deposition by the precursor alone, or a window's upper end, is therefore no sign that it's stable. In the other limit, if its carbon can also become graphite with no barrier, which may be too easy, the precursor alone first goes on depositing at 150 °C in rev-vdW-DF2. Only bare C atoms and chains become graphite, so any other fragments can jam the face, and delay that by over 100 K.", "rev-vdW-DF2": 323.0, "r²SCAN+rVV10": 323.0, "optB88-vdW": 323.0, "RPBE": 323.0}, {"member": "Ru(10-15)", "note": "Perhaps lower in rev-vdW-DF2, r²SCAN+rVV10, optB88-vdW and RPBE. In the model all sites are alike, and each fragment and top has the best place that was found, so on this face every site can act as the step's edge, and the terraces have no paths of their own. The precursor's carbon has no sink in the model's main runs, so any that stays shuts the face, and limits the growth by assumption. A lack of deposition by the precursor alone, or a window's upper end, is therefore no sign that it's stable. In the other limit, if its carbon can also become graphite with no barrier, which may be too easy, the precursor alone first goes on depositing at 250 °C in rev-vdW-DF2. Only bare C atoms and chains become graphite, so any other fragments can jam the face, and delay that by over 100 K.", "rev-vdW-DF2": 323.0, "r²SCAN+rVV10": 323.0, "optB88-vdW": 323.0, "RPBE": 323.0}], "agreement": {"margin": 25.0, "all methods but RPBE": {"on_each_member's_sign": {"agree": 3, "disagree": 0}, "on_each_pair's_order": {"agree": 0, "disagree": 0, "too_close_to_tell": 3}}, "all methods": {"on_each_member's_sign": {"agree": 3, "disagree": 0}, "on_each_pair's_order": {"agree": 0, "disagree": 0, "too_close_to_tell": 3}}, "r²SCAN+rVV10 against rev-vdW-DF2": {"on_each_member's_sign": {"agree": 3, "disagree": 0}, "on_each_pair's_order": {"agree": 0, "disagree": 0, "too_close_to_tell": 3}, "mean_difference": 0.0, "mean_absolute_difference_as_percent_of_the_mean_size": 0.0, "mean_absolute_difference_in_changes_between_members_as_percent_of_their_mean_size": null}, "optB88-vdW against rev-vdW-DF2": {"on_each_member's_sign": {"agree": 3, "disagree": 0}, "on_each_pair's_order": {"agree": 0, "disagree": 0, "too_close_to_tell": 3}, "mean_difference": 0.0, "mean_absolute_difference_as_percent_of_the_mean_size": 0.0, "mean_absolute_difference_in_changes_between_members_as_percent_of_their_mean_size": null}, "RPBE against rev-vdW-DF2": {"on_each_member's_sign": {"agree": 2, "disagree": 0}, "on_each_pair's_order": {"agree": 0, "disagree": 0, "too_close_to_tell": 1}, "mean_difference": 0.0, "mean_absolute_difference_as_percent_of_the_mean_size": 0.0, "mean_absolute_difference_in_changes_between_members_as_percent_of_their_mean_size": null}}}, {"quantity": "the lowest temperature at which the precursor by itself goes on depositing if its carbon can also become graphite with no barrier, in K", "methods_and_checks": ["Our own mean-field simulations of thermal ALD on one face of the film, every 25 °C from 50 to 650 °C, with rate constants from plane-wave DFT: rev-vdW-DF2's structures and vibrations, and each functional's single points. Doses are 10 Pa of the precursor for 2 s and 100 Pa of each co-reactant for 10 s. optB88-vdW is close kin to rev-vdW-DF2, and RPBE has no dispersion, which can give a molecule a false barrier to landing. The model has only the film's own surface and buries free carbon only where a quantity says so, so it can miss the decomposition that ends a real window. It assumes that by-products never return, so that an uphill cycle can run, that a dose of Si or B limits itself, and that just one layer of a compound film can react in a cycle, and mixes freely. It also assumes that H and a co-reactant's own species don't crowd the precursor's, though in DFT's layers they do. Many windows rest on that, so a note gives rev-vdW-DF2's value with shared crowding where it differs. Each cycle has its own list of steps, whose choice can change a carbon-bearing precursor's growth hundreds of times, and decide whether there is any. A full layer can jam, since a step's products need their whole size in it, which can give a false lack of growth. Growth can be very sensitive to those sizes: making one residue 7% smaller cut one cycle's a hundredfold, and giving fragments that differ only in H their own sizes, in place of one, moved some onsets by over 200 K, in several functionals alike. Growth counts as the film's where it's near its composition, the precursor doesn't go on depositing with its residues, and no one foreign solid stays favoured, with over one atom a nm² of its foreign elements on the face, through all the doses (in unlimited growth, the precursor's) of the last cycle, or of most of the last ones where they swing. One usually is after some dose, so a real film may be impure. Growth doesn't count as self-limited where a longer dose of the precursor, or of a co-reactant with Al or Zn, was found to raise the deposit steeply, to several layers. All four functionals put every checked deposition from a halide, a carbonyl or RuO4 too far uphill, by about half of its enthalpy's mean size, so a lack of growth, or etching, may be false even where they agree. This model missed our pass mark against published processes (70% of each outcome right, and temperatures within 50 K, better than guessing their median and 75% in order). So did an earlier version, whose cases guided its changes. It ran at its own doses, on flat faces, and is fitted to no case, but wasn't built blind to any. Growth counted, self-limited or not, at any temperature that the paper tried, unless one foreign solid stayed favoured. The figures are rev-vdW-DF2's. Its new cases are too few for a pass. Of 6 processes that grew the metal, it grew it in 3, but all of those are just old cases with one more dose. In 6 that grew an oxide or a nitride, it grew no metal, but nothing else either. For 7 precursors, its temperatures of decomposition were a mean 219 K from the published ones (42% of the absolute temperature; +162 K with its sign), or 120 K (23%; +40 K) if their carbon can become graphite, against 85 K for guessing their median. Many of the published ones are only upper bounds, and one is disputed. On the old cases, which are no test of the changes, it grew the metal in 19 of the 24 that did (RPBE in 4, and rev-vdW-DF2 in 2 if every adsorbate crowds every other), and wrongly in 3 of the 11 that didn't. It was off by 78 K (16%; +58 K) in 18 lowest reported temperatures of growth, against 47 K for guessing, and by 267 K (50%; +255 K) in 8 of decomposition, or 126 K (24%; +37 K) with graphite, against 86 K. Temperatures outside 50 to 650 °C count as those ends, and without graphite 9 of the 15 precursors didn't decompose below 650 °C. Most of the processes that grew the metal burn the ligands of Ru, Rh or Ir, and none confirms the model's growth from a chloride, or of a silicide or an aluminide. The model also missed our pass mark on published processes for Co, Cu, Ni, Pt, W and four nitrides, with no silicide or aluminide among them. They were listed beforehand, but the model was then changed after runs on closely related cycles, and a few weren't calculated. In rev-vdW-DF2 it grew the metal in 13 of 15 that did (7 if every adsorbate crowds every other, and 4 in RPBE), though two of those were only a Cu precursor's own decomposition. The count stayed at 13 until more of nitrogen's steps were added, which made it 14, but that came after these results had been seen, so the gain is no test. It grew the metal in just 2 of 12 more that had been set aside as poorer tests. It grew a conducting nitride in 2 of 10 that did, and only from 450 °C. Of 28 that gave an oxide, another nitride or nothing, it wrongly grew the conductor in 11 (4 with that crowding), and nothing in 14. With O₂ or O₃ as the only co-reactant, all 12 processes of Co, Cu, Ni and W really gave oxides, but it gave the metal in 7. It was off by a mean 122 K (23% of the absolute temperature; +89 K with its sign) in 11 lowest reported temperatures of growth, most of all on the nitrides, against 79 K for guessing their median. In 11 temperatures of decomposition, many only bounds and none on Cu or Ni, it was off by 264 K (51%; +264 K), or 135 K (26%; +84 K) with graphite, against 66 K. Those figures count as 650 °C the 2 that didn't grow below that, and the 7 that didn't decompose (1 with graphite)."], "members": [{"member": "Ru(0001)", "note": "No temperature can be given in RPBE. The precursor's carbon has no sink in the model's main runs, so any that stays shuts the face, and limits the growth by assumption. A lack of deposition by the precursor alone, or a window's upper end, is therefore no sign that it's stable. In the other limit, if its carbon can also become graphite with no barrier, which may be too easy, the precursor alone first goes on depositing at 175 °C in rev-vdW-DF2. Only bare C atoms and chains become graphite, so any other fragments can jam the face, and delay that by over 100 K.", "rev-vdW-DF2": 448.0, "r²SCAN+rVV10": 473.0, "optB88-vdW": 423.0}, {"member": "Ru(10-11)", "note": "No temperature can be given in RPBE. With shared crowding, 398 K. As the precursor lands, a ligand already lets go of much of its hold on the metal, so its binding includes that, and its first barriers aren't those of the whole molecule. Whether a search finds such a form is partly chance, and can make similar precursors' binding differ by over 2 eV. The precursor's carbon has no sink in the model's main runs, so any that stays shuts the face, and limits the growth by assumption. A lack of deposition by the precursor alone, or a window's upper end, is therefore no sign that it's stable. In the other limit, if its carbon can also become graphite with no barrier, which may be too easy, the precursor alone first goes on depositing at 150 °C in rev-vdW-DF2. Only bare C atoms and chains become graphite, so any other fragments can jam the face, and delay that by over 100 K.", "rev-vdW-DF2": 423.0, "r²SCAN+rVV10": 448.0, "optB88-vdW": 423.0}, {"member": "Ru(10-15)", "note": "No temperature can be given in RPBE. With shared crowding, 548 K. In the model all sites are alike, and each fragment and top has the best place that was found, so on this face every site can act as the step's edge, and the terraces have no paths of their own. The precursor's carbon has no sink in the model's main runs, so any that stays shuts the face, and limits the growth by assumption. A lack of deposition by the precursor alone, or a window's upper end, is therefore no sign that it's stable. In the other limit, if its carbon can also become graphite with no barrier, which may be too easy, the precursor alone first goes on depositing at 250 °C in rev-vdW-DF2. Only bare C atoms and chains become graphite, so any other fragments can jam the face, and delay that by over 100 K.", "rev-vdW-DF2": 523.0, "r²SCAN+rVV10": 548.0, "optB88-vdW": 523.0}], "agreement": {"margin": 25.0, "all methods": {"on_each_member's_sign": {"agree": 3, "disagree": 0}, "on_each_pair's_order": {"agree": 2, "disagree": 0, "too_close_to_tell": 1}}, "r²SCAN+rVV10 against rev-vdW-DF2": {"on_each_member's_sign": {"agree": 3, "disagree": 0}, "on_each_pair's_order": {"agree": 2, "disagree": 0, "too_close_to_tell": 1}, "mean_difference": 25.0, "mean_absolute_difference_as_percent_of_the_mean_size": 5.4, "mean_absolute_difference_in_changes_between_members_as_percent_of_their_mean_size": 0.0}, "optB88-vdW against rev-vdW-DF2": {"on_each_member's_sign": {"agree": 3, "disagree": 0}, "on_each_pair's_order": {"agree": 2, "disagree": 0, "too_close_to_tell": 1}, "mean_difference": -8.33, "mean_absolute_difference_as_percent_of_the_mean_size": 1.8, "mean_absolute_difference_in_changes_between_members_as_percent_of_their_mean_size": 25.0}}}, {"quantity": "the width of the film's window of self-limited growth up to 400 °C, in K (25 for each temperature in it)", "methods_and_checks": ["Our own mean-field simulations of thermal ALD on one face of the film, every 25 °C from 50 to 650 °C, with rate constants from plane-wave DFT: rev-vdW-DF2's structures and vibrations, and each functional's single points. Doses are 10 Pa of the precursor for 2 s and 100 Pa of each co-reactant for 10 s. optB88-vdW is close kin to rev-vdW-DF2, and RPBE has no dispersion, which can give a molecule a false barrier to landing. The model has only the film's own surface and buries free carbon only where a quantity says so, so it can miss the decomposition that ends a real window. It assumes that by-products never return, so that an uphill cycle can run, that a dose of Si or B limits itself, and that just one layer of a compound film can react in a cycle, and mixes freely. It also assumes that H and a co-reactant's own species don't crowd the precursor's, though in DFT's layers they do. Many windows rest on that, so a note gives rev-vdW-DF2's value with shared crowding where it differs. Each cycle has its own list of steps, whose choice can change a carbon-bearing precursor's growth hundreds of times, and decide whether there is any. A full layer can jam, since a step's products need their whole size in it, which can give a false lack of growth. Growth can be very sensitive to those sizes: making one residue 7% smaller cut one cycle's a hundredfold, and giving fragments that differ only in H their own sizes, in place of one, moved some onsets by over 200 K, in several functionals alike. Growth counts as the film's where it's near its composition, the precursor doesn't go on depositing with its residues, and no one foreign solid stays favoured, with over one atom a nm² of its foreign elements on the face, through all the doses (in unlimited growth, the precursor's) of the last cycle, or of most of the last ones where they swing. One usually is after some dose, so a real film may be impure. Growth doesn't count as self-limited where a longer dose of the precursor, or of a co-reactant with Al or Zn, was found to raise the deposit steeply, to several layers. All four functionals put every checked deposition from a halide, a carbonyl or RuO4 too far uphill, by about half of its enthalpy's mean size, so a lack of growth, or etching, may be false even where they agree. This model missed our pass mark against published processes (70% of each outcome right, and temperatures within 50 K, better than guessing their median and 75% in order). So did an earlier version, whose cases guided its changes. It ran at its own doses, on flat faces, and is fitted to no case, but wasn't built blind to any. Growth counted, self-limited or not, at any temperature that the paper tried, unless one foreign solid stayed favoured. The figures are rev-vdW-DF2's. Its new cases are too few for a pass. Of 6 processes that grew the metal, it grew it in 3, but all of those are just old cases with one more dose. In 6 that grew an oxide or a nitride, it grew no metal, but nothing else either. For 7 precursors, its temperatures of decomposition were a mean 219 K from the published ones (42% of the absolute temperature; +162 K with its sign), or 120 K (23%; +40 K) if their carbon can become graphite, against 85 K for guessing their median. Many of the published ones are only upper bounds, and one is disputed. On the old cases, which are no test of the changes, it grew the metal in 19 of the 24 that did (RPBE in 4, and rev-vdW-DF2 in 2 if every adsorbate crowds every other), and wrongly in 3 of the 11 that didn't. It was off by 78 K (16%; +58 K) in 18 lowest reported temperatures of growth, against 47 K for guessing, and by 267 K (50%; +255 K) in 8 of decomposition, or 126 K (24%; +37 K) with graphite, against 86 K. Temperatures outside 50 to 650 °C count as those ends, and without graphite 9 of the 15 precursors didn't decompose below 650 °C. Most of the processes that grew the metal burn the ligands of Ru, Rh or Ir, and none confirms the model's growth from a chloride, or of a silicide or an aluminide. The model also missed our pass mark on published processes for Co, Cu, Ni, Pt, W and four nitrides, with no silicide or aluminide among them. They were listed beforehand, but the model was then changed after runs on closely related cycles, and a few weren't calculated. In rev-vdW-DF2 it grew the metal in 13 of 15 that did (7 if every adsorbate crowds every other, and 4 in RPBE), though two of those were only a Cu precursor's own decomposition. The count stayed at 13 until more of nitrogen's steps were added, which made it 14, but that came after these results had been seen, so the gain is no test. It grew the metal in just 2 of 12 more that had been set aside as poorer tests. It grew a conducting nitride in 2 of 10 that did, and only from 450 °C. Of 28 that gave an oxide, another nitride or nothing, it wrongly grew the conductor in 11 (4 with that crowding), and nothing in 14. With O₂ or O₃ as the only co-reactant, all 12 processes of Co, Cu, Ni and W really gave oxides, but it gave the metal in 7. It was off by a mean 122 K (23% of the absolute temperature; +89 K with its sign) in 11 lowest reported temperatures of growth, most of all on the nitrides, against 79 K for guessing their median. In 11 temperatures of decomposition, many only bounds and none on Cu or Ni, it was off by 264 K (51%; +264 K), or 135 K (26%; +84 K) with graphite, against 66 K. Those figures count as 650 °C the 2 that didn't grow below that, and the 7 that didn't decompose (1 with graphite)."], "members": [{"member": "Ru(0001)", "note": "The precursor's carbon has no sink in the model's main runs, so any that stays shuts the face, and limits the growth by assumption. A lack of deposition by the precursor alone, or a window's upper end, is therefore no sign that it's stable. In the other limit, if its carbon can also become graphite with no barrier, which may be too easy, the precursor alone first goes on depositing at 175 °C in rev-vdW-DF2. Only bare C atoms and chains become graphite, so any other fragments can jam the face, and delay that by over 100 K.", "rev-vdW-DF2": 0.0, "r²SCAN+rVV10": 0.0, "optB88-vdW": 0.0, "RPBE": 0.0}, {"member": "Ru(10-11)", "note": "As the precursor lands, a ligand already lets go of much of its hold on the metal, so its binding includes that, and its first barriers aren't those of the whole molecule. Whether a search finds such a form is partly chance, and can make similar precursors' binding differ by over 2 eV. The precursor's carbon has no sink in the model's main runs, so any that stays shuts the face, and limits the growth by assumption. A lack of deposition by the precursor alone, or a window's upper end, is therefore no sign that it's stable. In the other limit, if its carbon can also become graphite with no barrier, which may be too easy, the precursor alone first goes on depositing at 150 °C in rev-vdW-DF2. Only bare C atoms and chains become graphite, so any other fragments can jam the face, and delay that by over 100 K.", "rev-vdW-DF2": 0.0, "r²SCAN+rVV10": 0.0, "optB88-vdW": 0.0, "RPBE": 0.0}, {"member": "Ru(10-15)", "note": "In the model all sites are alike, and each fragment and top has the best place that was found, so on this face every site can act as the step's edge, and the terraces have no paths of their own. The precursor's carbon has no sink in the model's main runs, so any that stays shuts the face, and limits the growth by assumption. A lack of deposition by the precursor alone, or a window's upper end, is therefore no sign that it's stable. In the other limit, if its carbon can also become graphite with no barrier, which may be too easy, the precursor alone first goes on depositing at 250 °C in rev-vdW-DF2. Only bare C atoms and chains become graphite, so any other fragments can jam the face, and delay that by over 100 K.", "rev-vdW-DF2": 0.0, "r²SCAN+rVV10": 0.0, "optB88-vdW": 0.0, "RPBE": 0.0}], "agreement": {"margin": 25.0, "all methods but RPBE": {"on_each_member's_sign": {"agree": 0, "disagree": 0, "too_close_to_tell": 3}, "on_each_pair's_order": {"agree": 0, "disagree": 0, "too_close_to_tell": 3}}, "all methods": {"on_each_member's_sign": {"agree": 0, "disagree": 0, "too_close_to_tell": 3}, "on_each_pair's_order": {"agree": 0, "disagree": 0, "too_close_to_tell": 3}}, "r²SCAN+rVV10 against rev-vdW-DF2": {"on_each_member's_sign": {"agree": 0, "disagree": 0, "too_close_to_tell": 3}, "on_each_pair's_order": {"agree": 0, "disagree": 0, "too_close_to_tell": 3}, "mean_difference": 0.0, "mean_absolute_difference_as_percent_of_the_mean_size": null, "mean_absolute_difference_in_changes_between_members_as_percent_of_their_mean_size": null}, "optB88-vdW against rev-vdW-DF2": {"on_each_member's_sign": {"agree": 0, "disagree": 0, "too_close_to_tell": 3}, "on_each_pair's_order": {"agree": 0, "disagree": 0, "too_close_to_tell": 3}, "mean_difference": 0.0, "mean_absolute_difference_as_percent_of_the_mean_size": null, "mean_absolute_difference_in_changes_between_members_as_percent_of_their_mean_size": null}, "RPBE against rev-vdW-DF2": {"on_each_member's_sign": {"agree": 0, "disagree": 0, "too_close_to_tell": 3}, "on_each_pair's_order": {"agree": 0, "disagree": 0, "too_close_to_tell": 3}, "mean_difference": 0.0, "mean_absolute_difference_as_percent_of_the_mean_size": null, "mean_absolute_difference_in_changes_between_members_as_percent_of_their_mean_size": null}}}]}